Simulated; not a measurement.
{"material": "amorphous Si₉₀Y₁₀ oxynitride with 8% N", "family": "silicate, aluminate and oxynitride glasses", "design": {"Al": 0, "Mg": 0, "Sr": 0, "La": 0, "Y": 10, "Sc": 0, "Ta": 0, "Ti": 0, "nitrogen": 8}, "nominal_atomic_percent": {"Si": 31.3, "Y": 3.48, "O": 60.0, "N": 5.22}, "method": "One small cell of this glass, which a learned potential quenched from the melt. r²SCAN in the DFT code relaxed the atoms without spin, in a cell whose volume the potential had set, and HSE06 was run on the result. A gap lies between a cell's highest filled and lowest empty levels at Γ, so tail and defect states count. The formation energy is from the elements' crystals and O₂ and N₂ molecules, with no correction. The quench is many orders of magnitude faster than any real melt's, and the glass has no hydrogen or pores, so a deposited film may be denser or lighter. This composition may crystallise, unmix or lose nitrogen when it is really melted.", "check_against_measurements": "None of these values has been checked against measurements.", "atoms_in_the_cell": {"N": 4, "O": 48, "Si": 24, "Y": 4}, "shows_crystalline_order": false, "formation_energy_ev_per_atom": -2.87, "r2scan_gap_ev": 4.332, "hse06_gap_ev": 5.285, "relaxation": {"converged": true, "steps": 7, "energy_change_ev": -0.09, "largest_force_left_ev_per_angstrom": 0.065}, "structure_from_the_learned_potential": {"cubic_cell_side_angstrom": 10.489, "positions_angstrom": {"N": [[1.342, 9.178, 3.084], [5.832, 5.507, 8.559], [7.452, 6.103, 4.281], [8.24, 6.333, 6.951]], "O": [[8.728, 6.294, 1.858], [1.788, 6.052, 4.041], [6.971, 1.369, 10.375], [3.117, 0.589, 2.023], [7.373, 8.889, 5.896], [4.362, 1.15, 10.343], [9.577, 7.722, 3.922], [2.236, 6.879, 9.106], [0.199, 9.622, 5.467], [8.258, 8.317, 0.349], [2.776, 6.222, 1.029], [4.8, 7.083, 3.872], [5.437, 4.611, 3.174], [3.594, 2.02, 6.52], [4.09, 3.091, 1.609], [10.21, 2.477, 9.541], [0.76, 1.342, 2.746], [3.575, 4.46, 7.561], [1.841, 8.784, 7.346], [6.307, 1.971, 2.496], [7.211, 8.32, 2.704], [9.174, 10.192, 3.428], [5.899, 7.04, 0.806], [7.764, 1.308, 5.467], [8.366, 5.997, 9.679], [0.406, 0.412, 7.873], [0.187, 7.001, 0.239], [5.66, 10.258, 8.61], [0.104, 3.498, 1.612], [5.342, 5.351, 5.789], [2.02, 2.275, 0.244], [9.598, 8.661, 7.565], [9.567, 2.764, 4.122], [6.821, 3.831, 0.792], [1.409, 6.286, 6.655], [1.159, 4.674, 10.043], [3.941, 7.097, 7.193], [1.868, 3.942, 5.588], [7.866, 3.906, 5.764], [5.959, 9.697, 0.785], [4.454, 2.4, 4.19], [10.004, 5.279, 5.187], [2.573, 0.615, 4.557], [9.717, 2.489, 6.844], [5.041, 0.037, 5.344], [7.063, 7.944, 8.254], [8.698, 1.902, 1.758], [1.599, 2.779, 7.914]], "Si": [[5.731, 5.842, 4.276], [3.934, 1.216, 5.16], [0.187, 2.017, 8.032], [8.268, 7.108, 3.194], [0.714, 3.233, 0.123], [2.303, 7.241, 7.56], [7.328, 6.256, 8.432], [8.742, 2.552, 5.54], [4.74, 5.552, 7.282], [8.208, 8.049, 7.011], [6.776, 8.341, 1.078], [0.397, 9.526, 7.043], [1.118, 5.382, 5.312], [8.425, 5.399, 5.547], [5.122, 3.042, 2.906], [3.352, 1.748, 0.927], [1.915, 0.267, 3.102], [10.003, 2.342, 2.626], [5.748, 0.342, 10.087], [2.666, 3.308, 6.856], [9.061, 6.886, 0.371], [10.331, 9.196, 3.907], [1.581, 6.185, 10.416], [7.272, 2.342, 1.142]], "Y": [[5.389, 9.072, 6.985], [7.182, 10.369, 4.103], [2.842, 7.376, 2.911], [5.207, 5.147, 0.335]]}}, "structure_relaxed_by_dft": {"cubic_cell_side_angstrom": 10.489, "positions_angstrom": {"N": [[1.342, 9.181, 3.113], [5.828, 5.529, 8.563], [7.448, 6.111, 4.301], [8.229, 6.338, 6.954]], "O": [[8.705, 6.284, 1.872], [1.748, 6.003, 3.966], [6.985, 1.366, 10.385], [3.124, 0.583, 2.067], [7.365, 8.899, 5.924], [4.379, 1.151, 10.387], [9.576, 7.733, 3.934], [2.117, 6.902, 9.05], [0.15, 9.688, 5.457], [8.262, 8.301, 0.353], [2.772, 6.248, 0.954], [4.769, 7.038, 3.8], [5.474, 4.575, 3.206], [3.617, 2.045, 6.528], [4.103, 3.086, 1.642], [10.23, 2.461, 9.534], [0.754, 1.341, 2.738], [3.564, 4.487, 7.561], [1.858, 8.802, 7.271], [6.337, 1.96, 2.502], [7.215, 8.314, 2.715], [9.146, 10.202, 3.425], [5.902, 7.044, 0.797], [7.75, 1.333, 5.459], [8.345, 5.976, 9.694], [0.432, 0.41, 7.88], [0.166, 6.949, 0.274], [5.637, 10.261, 8.661], [0.113, 3.504, 1.591], [5.335, 5.389, 5.791], [2.042, 2.27, 0.261], [9.633, 8.638, 7.547], [9.557, 2.77, 4.105], [6.827, 3.831, 0.789], [1.421, 6.306, 6.578], [1.187, 4.649, 10.011], [3.938, 7.113, 7.204], [1.865, 3.938, 5.588], [7.872, 3.9, 5.786], [5.967, 9.688, 0.815], [4.503, 2.351, 4.198], [9.997, 5.262, 5.175], [2.535, 0.666, 4.585], [9.753, 2.472, 6.812], [4.984, 10.483, 5.371], [7.107, 7.961, 8.292], [8.72, 1.908, 1.73], [1.62, 2.776, 7.924]], "Si": [[5.728, 5.842, 4.264], [3.927, 1.21, 5.18], [0.205, 2.009, 8.025], [8.272, 7.105, 3.209], [0.731, 3.219, 0.114], [2.288, 7.255, 7.511], [7.331, 6.273, 8.441], [8.75, 2.553, 5.529], [4.741, 5.564, 7.281], [8.219, 8.063, 7.026], [6.797, 8.33, 1.096], [0.4, 9.539, 7.019], [1.117, 5.368, 5.271], [8.424, 5.394, 5.561], [5.149, 3.019, 2.925], [3.363, 1.745, 0.97], [1.901, 0.278, 3.129], [10.005, 2.352, 2.615], [5.762, 0.343, 10.131], [2.669, 3.318, 6.853], [9.041, 6.86, 0.386], [10.313, 9.216, 3.908], [1.554, 6.174, 10.377], [7.289, 2.349, 1.147]], "Y": [[5.395, 9.087, 7.027], [7.172, 10.396, 4.105], [2.8, 7.359, 2.868], [5.225, 5.147, 0.326]]}}, "run_times": ["a learned potential's quench at 7 K/ps in LAMMPS, 4 melts to a run, 4 runs (400 to 402 atoms): 3,418 to 4,530 s each on 4 vCPUs (AMD EPYC).", "a learned potential's quench of 6 small cells in LAMMPS (78 atoms): 182 s on 4 vCPUs (AMD EPYC).", "r²SCAN relaxation, 6 runs (78 to 83 atoms): 40 to 63 s each on 16 vCPUs (Intel Xeon).", "r²SCAN single point, 6 runs (78 to 83 atoms): 9 to 16 s each on 16 vCPUs (Intel Xeon).", "HSE06 single point, 6 runs (78 to 83 atoms): 21 to 36 s each on 16 vCPUs (Intel Xeon)."]}